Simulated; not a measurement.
{"series": "Adsorption of the halogens on Si(111), with one H on each top Si atom", "what_changes": "the halogen", "about": "These values are gathered from the members' own records, and the series may have further members that aren't given here. A pair of members is compared in the methods that have both. The methods disagree on it if two put it in opposite orders, each by more than any stated margin, and it's otherwise too close to tell if one is within that margin. Signs are counted likewise. A percentage is null where the mean size is within the margin. Agreement between methods doesn't show that they're right.", "quantities": [{"quantity": "adsorption energy, in eV", "methods_and_checks": ["Plane-wave PAW DFT, with one adsorbate in a periodic slab's cell. A learned potential proposed the poses, r²SCAN+rVV10 relaxed the best, and the other functionals took its lowest structure, which they relaxed again on metals and left as it was elsewhere, so another form may be lower in them. Each value is for the lowest structure found in which the adsorbate stays whole, counted from the clean slab and the free adsorbate, and is negative for binding. A member that reacted in every start, or in effect in its lowest structure, is missing. Reactions weren't searched for and no barrier was calculated, so a member with no remark on a lower product may be only metastable too. Members can also differ in their cell, as each one's coverage shows, and unlike surfaces in their slab's thickness and in how fully they're ended."], "members": [{"member": "Cl2", "note": "0.9 per nm²; no bond to the surface; the search also met a lower product of a reaction, at -2.56 eV in r²SCAN+rVV10; its class is unchecked against measurements", "r²SCAN+rVV10": -0.23, "rev-vdW-DF2": -0.25, "RPBE-D3": -0.2, "HSE06-D3": -0.24, "ωB97M-V": -0.14}, {"member": "Br2", "note": "0.9 per nm²; Br partly bonded to the surface's H at 2.09 Å; the search also met a lower product of a reaction, at -1.94 eV in r²SCAN+rVV10; its class is unchecked against measurements", "r²SCAN+rVV10": -0.32, "rev-vdW-DF2": -0.34, "RPBE-D3": -0.29, "HSE06-D3": -0.37, "ωB97M-V": -0.16}], "agreement": {"margin": 0.05, "all methods": {"on_each_member's_sign": {"agree": 2, "disagree": 0}, "on_each_pair's_order": {"agree": 0, "disagree": 0, "too_close_to_tell": 1}}, "rev-vdW-DF2 against r²SCAN+rVV10": {"on_each_member's_sign": {"agree": 2, "disagree": 0}, "on_each_pair's_order": {"agree": 1, "disagree": 0}, "mean_difference": -0.02, "mean_absolute_difference_as_percent_of_the_mean_size": 7.3, "mean_absolute_difference_in_changes_between_members_as_percent_of_their_mean_size": 0.0}, "RPBE-D3 against r²SCAN+rVV10": {"on_each_member's_sign": {"agree": 2, "disagree": 0}, "on_each_pair's_order": {"agree": 1, "disagree": 0}, "mean_difference": 0.03, "mean_absolute_difference_as_percent_of_the_mean_size": 10.9, "mean_absolute_difference_in_changes_between_members_as_percent_of_their_mean_size": 0.0}, "HSE06-D3 against r²SCAN+rVV10": {"on_each_member's_sign": {"agree": 2, "disagree": 0}, "on_each_pair's_order": {"agree": 1, "disagree": 0}, "mean_difference": -0.03, "mean_absolute_difference_as_percent_of_the_mean_size": 10.9, "mean_absolute_difference_in_changes_between_members_as_percent_of_their_mean_size": 44.4}, "ωB97M-V against r²SCAN+rVV10": {"on_each_member's_sign": {"agree": 2, "disagree": 0}, "on_each_pair's_order": {"agree": 0, "disagree": 0, "too_close_to_tell": 1}, "mean_difference": 0.125, "mean_absolute_difference_as_percent_of_the_mean_size": 45.5, "mean_absolute_difference_in_changes_between_members_as_percent_of_their_mean_size": 77.8}}}]}